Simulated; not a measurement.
{"film": "amorphous In–Ga–Zn oxide (In:Ga:Zn = 5:1:6)", "defect": "one added Cl", "series": "Added Cl atoms in amorphous In–Ga–Zn oxide (In:Ga:Zn = 5:1:6), from site to site", "method": "Plane-wave PAW DFT in our DFT code, at the one k-point (¼, ¼, ¼) and at the film's own fixed lattice. r²SCAN found the structures, with the middle of a smooth cutoff at 330 eV in the searches and then at 540 eV. HSE06, DD-PBE0 and HISS are single points at those structures, at 510 eV. DD-PBE0 has 1/ε∞ = 0.256 of exact exchange, by the film's calculated ε∞, and HISS is a double range-separated hybrid. An even number of electrons was relaxed without spin, and then tested for a lower magnetic state in r²SCAN, but not in the hybrids. \"HSE06, relaxed\" is no single point, but has each structure converged again in HSE06. At each charge DFT relaxed starting structures about the site. Where a first round of those gave a form of the wanted sort, with an even number of electrons, a learned potential proposed more. The lowest form of that sort was taken, which needn't be the lowest in the cell. Where hops were searched, it then settled, step by step, into any lower minimum that it reaches with its charge kept, either over less than 0.2 eV or, if that minimum is no hop away, by a way no higher than its lowest hop. The film wasn't annealed about it. Only the ion Cl⁻ was searched, between the film's atoms or in the place of an O that it pushes out. The first starts lay within about 3.5 Å of the chosen O, and were followed wherever they relaxed to. A hop moves the defect by over 1.5 Å, or changes which anions are bonded to each other. It keeps its charge all the way, and in r²SCAN has a barrier back of at least 0.15 eV. Ways on which the charge leaves for a band weren't aimed at, and don't count. A move of under 2.5 Å counts only if the ion both loses a metal and gains one. Changing places with an O was hardly searched. A hop may only cross the void that it's in, and leaving that can take several times as much, so the lowest doesn't show how mobile it is. A hop's barrier is r²SCAN's highest saddle over the start, with no zero-point energy or correction for images. Where it has several, those within 0.1 eV of that one were tested too, and some lower ones, as where its prefactor is large. Its rate adds the waiting time over any of them that lengthens the wait by a quarter or more in some method. An untested one may still be the slowest. A rate is along that one way, and counts no time in any minimum but the start. A hop's end may fall further. A single hop may be undone, so these aren't the activation energies of diffusion. Climbing-image nudged elastic bands (NEBs) ran towards the likeliest neighbouring minima. A saddle was sought at each hump, and any that converged was relaxed down both sides, until saddles, or NEBs with no hump, joined the two ends, or a few rounds had run. The lowest hops found are given, with each sort of end in turn. Rates are from harmonic transition-state theory with quantum modes and no thermal expansion, times Skodje and Truhlar's tunnelling factor for a parabolic barrier. A prefactor is one saddle's rate divided by exp(−barrier/kT), so it includes the zero-point energy, which the barrier leaves out. Every method's rate has r²SCAN's prefactor, in which any other mode within 15 cm⁻¹ of zero counts as 15. The modes are the whole cell's, at the lower cutoff. Structures and charges are r²SCAN's. A way that was still unjoined after a few rounds of NEBs was dropped, unless those put it under every joined hop, in which case more were run. In, Ga and Zn count as bonded to O, F or N within 2.65, 2.35 and 2.5 Å, and to Cl within 0.35 more. Two anions are bonded within 2.1 Å, or 2.3 with Cl. A metal's count of O leaves out an added O₂. Its bond to O is broken or made if it passes that length by 0.15 Å on both sides.", "film's_making": "The film is modelled by 7 cubic, periodic and stoichiometric cells of 162 atoms, with no surface and no hydrogen of their own. A learned potential cooled each from a melt, at 10 K/ps from 1,900 to 700 K, at no pressure. 1 more of this film's cells was dropped for beginning to crystallise. r²SCAN relaxed the cells to zero pressure, though a cube keeps a shear stress of about 1 GPa, and aged them: it put a vacancy (neutral, and +2) or a proton at each O, or a hydride beside each metal atom, relaxed, undid that and relaxed again, and kept any form that was over 0.04 eV lower with no O–O or metal–metal bond. A wider search can still find lower ones. A sputtered or ALD film isn't made so, and its structure may differ.", "known_errors": "At 14 sites of seven such defects in two compositions, r²SCAN's search was repeated with about twice the starts and paths. Two, of F and Cl in an O's place, found lower starts and hadn't ended. Of the others' 14 lowest barriers, eight stayed within 0.05 eV, and six fell, by 3 to 23%, so a lower hop is often missed. Converged again in cells four times as large, in r²SCAN at the lower cutoff, 13 barriers moved by 0.06 eV (root mean square; 4% of their mean), and one of them by about 20%. Another, which moves 26 atoms, didn't converge there. At the same structures, 94 r²SCAN barriers, none of them O₂'s, differed in VASP by 0.05 eV (root mean square; 4% of their mean), and the oxide ion's by 9%. Against the RPA at the same structures, 131 barriers of F, Cl, N₂ and the oxide ion differed by 8% in r²SCAN, 4% in HSE06, 5% in DD-PBE0 and 14% in HISS (root mean squares, over their mean of 1.3 eV). These defects' prefactors weren't tested, and nor was the harmonic approximation.", "lab_check": "We know of no measured barrier or rate that is surely this defect's, so these values are unchecked.", "cell": {"atoms": "In30 Ga6 Zn36 O90", "side_Å": 12.73, "film's_density_g/cm³": 6.14}, "site": "cell 7, site 121, an O that was chosen at random, apart from its cell's others", "charges": [{"charge": "−1", "start": {"it_is": "a chloride ion", "its_anions": [{"atom": "Cl", "its_metals_(and_how_many_O_each_has)": "Zn at 2.31 Å (3 O), Zn at 2.37 Å (4 O), In at 2.98 Å (5 O)", "Bader_charge_e": -0.66}]}, "search": "21 relaxations at neighbouring places, 31 NEBs and 16 saddles, some of which may be the same", "hops": [{"hop": "Cl moves to another place", "its_move_Å": 3.62, "its_metals": {"kept": "none", "lost": "InZn2", "gained": "Zn3"}, "saddles_on_the_way": 2, "film's_change": {"furthest_move": "Cl by 3.62 Å", "move_over_0.5_Å": "1 Cl, 8 O, 3 Zn and 1 In", "bonds_broken": "2 In–O and 5 Zn–O", "bonds_made": "4 In–O and 1 Zn–O"}, "saddle": {"its_unstable_mode_moves_most": "Cl", "its_anions": [{"atom": "Cl", "its_metals_(and_how_many_O_each_has)": "Zn at 2.24 Å (3 O), Zn at 2.45 Å (4 O), In at 2.73 Å (4 O)", "Bader_charge_e": -0.66}], "atoms_within_3.5_Å_of_the_moving_Cl_xyz": "Cl 0.00 0.00 0.00; Zn 2.06 -0.16 0.86; Zn -2.33 0.75 0.22; In 0.17 2.49 -1.10; O -0.90 -2.67 0.15; O 2.10 1.79 -1.00; O 1.19 -1.16 2.42; O -2.65 -0.44 -1.29; O -1.50 2.59 0.11; Zn -0.32 -2.33 1.97; O -0.35 1.43 -2.84; Zn 2.46 0.13 -2.09; Zn -0.55 2.69 1.84; Ga -2.29 -2.21 -0.97; O 3.35 -0.80 -0.62", "imaginary_wavenumber_cm⁻¹": 57}, "end": {"it_is": "a chloride ion", "its_anions": [{"atom": "Cl", "its_metals_(and_how_many_O_each_has)": "Zn at 2.30 Å (3 O), Zn at 2.45 Å (4 O), Zn at 2.79 Å (4 O)", "Bader_charge_e": -0.68}]}, "end_over_the_start_eV": {"r²SCAN": 0.9, "HSE06": 0.94, "DD-PBE0": 0.93, "HISS": 0.77}, "barrier_eV": {"r²SCAN": 1.9, "HSE06": 1.92, "DD-PBE0": 1.92, "HISS": 1.89, "HSE06, relaxed": 1.9}, "barrier's_range_across_methods": {"eV": 0.04, "percent_of_their_mean": 2}, "zero-point_change_eV": 0.05, "rates": {"100 °C": {"prefactor_THz": 0.97, "log10_of_the_rate_per_second": {"r²SCAN": -13.7, "HSE06": -14.0, "DD-PBE0": -14.0, "HISS": -13.5, "HSE06, relaxed": -13.7}, "range_in_decades": 0.5}, "250 °C": {"prefactor_THz": 1.3, "log10_of_the_rate_per_second": {"r²SCAN": -6.2, "HSE06": -6.4, "DD-PBE0": -6.4, "HISS": -6.1, "HSE06, relaxed": -6.2}, "range_in_decades": 0.4}, "400 °C": {"prefactor_THz": 1.5, "log10_of_the_rate_per_second": {"r²SCAN": -2.0, "HSE06": -2.2, "DD-PBE0": -2.2, "HISS": -1.9, "HSE06, relaxed": -2.1}, "range_in_decades": 0.3}}, "notes": ["At the end, relaxing in HSE06 led to another structure, with a move of 0.8 Å, so that has no value.", "Much of the cell rearranges on the way, so its barrier and prefactor may depend strongly on the cell's size."]}, {"hop": "Cl moves to another place", "its_move_Å": 2.56, "its_metals": {"kept": "none", "lost": "InZn2", "gained": "InZn2"}, "saddles_on_the_way": 2, "film's_change": {"furthest_move": "O by 2.69 Å", "move_over_0.5_Å": "5 O, 1 Cl, 1 Ga, 2 Zn and 2 In", "bonds_broken": "5 In–O, 1 Ga–O and 6 Zn–O", "bonds_made": "4 In–O, 1 Ga–O and 3 Zn–O"}, "saddle": {"its_unstable_mode_moves_most": "O", "its_anions": [{"atom": "Cl", "its_metals_(and_how_many_O_each_has)": "Zn at 2.25 Å (3 O), Ga at 2.37 Å (3 O), Zn at 2.56 Å (4 O), In at 2.89 Å (5 O)", "Bader_charge_e": -0.67}], "moving_O's_metals": "In at 2.03 Å (5 O), In at 2.04 Å (6 O)", "atoms_within_3.5_Å_of_the_moving_O_xyz": "O 0.00 0.00 0.00; In 0.37 -1.64 1.14; In -0.23 0.07 -2.02; Ga -2.51 0.31 0.33; Cl -1.15 0.56 2.24; O -2.43 -0.60 -1.25; O 0.06 -2.02 -2.04; O 1.75 1.02 -2.13; Zn 2.06 2.23 -0.54; O 2.23 -0.94 2.24; Zn 1.92 -2.35 -1.44; O -1.67 -2.80 0.79; O -2.74 2.11 0.26; O -1.39 1.70 -2.70", "imaginary_wavenumber_cm⁻¹": 145}, "end": {"it_is": "a chloride ion", "its_anions": [{"atom": "Cl", "its_metals_(and_how_many_O_each_has)": "Zn at 2.28 Å (3 O), Zn at 2.56 Å (4 O), In at 2.67 Å (5 O)", "Bader_charge_e": -0.68}]}, "end_over_the_start_eV": {"r²SCAN": 1.2, "HSE06": 1.26, "DD-PBE0": 1.26, "HISS": 1.26, "HSE06, relaxed": 1.26}, "barrier_eV": {"r²SCAN": 2.23, "HSE06": 2.31, "DD-PBE0": 2.32, "HISS": 2.37, "HSE06, relaxed": 2.31}, "barrier's_range_across_methods": {"eV": 0.14, "percent_of_their_mean": 6}, "zero-point_change_eV": 0.02, "rates": {"100 °C": {"prefactor_THz": 0.58, "log10_of_the_rate_per_second": {"r²SCAN": -18.4, "HSE06": -19.4, "DD-PBE0": -19.5, "HISS": -20.3, "HSE06, relaxed": -19.4}, "range_in_decades": 1.9}, "250 °C": {"prefactor_THz": 0.62, "log10_of_the_rate_per_second": {"r²SCAN": -9.7, "HSE06": -10.5, "DD-PBE0": -10.5, "HISS": -11.1, "HSE06, relaxed": -10.4}, "range_in_decades": 1.3}, "400 °C": {"prefactor_THz": 0.65, "log10_of_the_rate_per_second": {"r²SCAN": -4.9, "HSE06": -5.5, "DD-PBE0": -5.5, "HISS": -6.0, "HSE06, relaxed": -5.5}, "range_in_decades": 1.0}}}], "barriers_of_the_other_hops_that_were_found,_in_r²SCAN_at_the_lower_cutoff_eV": [2.36, 2.37, 2.65, 2.65, 2.93]}], "note_on_the_runs": "A run of rough relaxations has up to four, with the time of all and the steps of the longest.", "run_times": ["rough r²SCAN relaxations of a search, in our DFT code, 6 runs (163 atoms): 392 to 1,501 s each on 4 vCPUs (AMD EPYC, Intel Xeon).", "rough r²SCAN bands, with their saddles and descents, in our DFT code, 31 runs (163 atoms): 210 to 7,380 s each on 4 vCPUs (AMD EPYC, Intel Xeon).", "r²SCAN saddle search and single point, in our DFT code, 2 runs (163 atoms): 195 to 707 s each on 8 vCPUs (AMD EPYC, Intel Xeon).", "single points in HSE06, DD-PBE0, HISS, with the search for lower states, in our DFT code, 4 runs (163 atoms): 38 to 54 s each on one H100.", "HSE06 saddle search and single point, in our DFT code, 2 runs (163 atoms): 31 to 33 s each on one H100.", "r²SCAN relaxation and single point, in our DFT code, 2 runs (163 atoms): 583 to 585 s each on 8 vCPUs (Intel Xeon).", "HSE06 relaxation and single point, in our DFT code, 2 runs (163 atoms): 24 to 27 s each on one H100.", "the whole cell's rough r²SCAN force constants, by finite differences, in our DFT code, 3 runs (163 atoms): 190 to 225 s each on one H100."]}